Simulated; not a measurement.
{"formula": "FrAcMnSe3", "space_group": "Cmcm", "property": "Bader charges", "method": {"name": "r²SCAN+rVV10, with Bader's analysis of the density", "program": "our DFT code", "known_error": "In our tests on over 100 crystals, our DFT code's and VASP's mean charges of an element differed by 0.01 e in the median, and by about 0.3 e at most, in perchlorates, where our DFT code's match a calculation with all the electrons."}, "notes": ["A Bader charge is not an oxidation state: in a salt it's usually smaller, and in an alloy it also counts how the atoms share the space.", "Our own script averages the atoms' charges, and gives any maximum of the density on a bond between two like atoms of a non-metal or metalloid to those atoms.", "The values leave out spin–orbit coupling.", "The remaining notes are on the crystal's structure and ground state.", "Nearly all the compounds of Fr from which the hull is built are copies of like elements' compounds, so a missing competing phase is likelier than usual.", "Without a U, the gap in r²SCAN+rVV10 of a compound with moments on an open d shell can be several times too narrow.", "r²SCAN+rVV10 can choose the wrong magnetic order, or give one to a crystal that really has none."], "values": {"mean_charges_e": {"Fr": 0.81, "Mn": 1.04, "Ac": 1.99, "Se": -1.28}, "mean_basin_volumes_Å3": {"Fr": 44.7, "Mn": 15.4, "Ac": 25.7, "Se": 41.9}}, "structure": {"cell": {"a": 4.48, "b": 15.821, "c": 11.979}, "sites": [["Fr", "4c", 0, 0.2614, 0.25], ["Mn", "4c", 0, 0.5413, 0.25], ["Ac", "4a", 0, 0, 0], ["Se", "4c", 0, 0.9516, 0.25], ["Se", "8f", 0, 0.3763, 0.5719]], "relaxed_in": "r²SCAN+rVV10", "starting_structure": "a guess, made by putting other elements into another crystal's structure, with its cell estimated from like compounds, by learned potentials and a fit to DFT's volumes"}, "ground_state": {"method": "r²SCAN+rVV10", "program": "our DFT code", "energy_above_hull_meV_per_atom": 41, "magnetic_order": "antiferromagnetic"}, "run_times": {"this_property": ["Our DFT code, r²SCAN+rVV10 single point with Bader charges (24 atoms, 48 k-points, spin-polarised): 1.9 min on 16 vCPUs (AMD EPYC)."]}}